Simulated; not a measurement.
{"solid": "Nb", "about": "An element, for the thermochemistry of conductors' atomic layer deposition. It was relaxed from a database's structure, with no shaking. No other forms were searched, so this needn't be the lowest or the usual one.", "method": "Plane-wave PAW DFT, with no Hubbard U or spin–orbit coupling. rev-vdW-DF2 made the structures, and the other functionals are single points on those. Each energy had a search for lower electronic states, and is extrapolated to no smearing. optB88-vdW is close kin to rev-vdW-DF2, so their agreement shows little, and RPBE has no dispersion, which leaves layered and molecular crystals strained or unbound. Every functional's thermal terms come from rev-vdW-DF2's harmonic phonons (by phonopy), at a fixed volume, with no electronic, magnetic or configurational entropy. Melting, sublimation and other changes of phase are ignored.", "in_rev-vdW-DF2": {"space_group": "Im-3m (229)", "volume_in_Å³_an_atom": 17.84, "shortest_distances_in_Å": {"Nb–Nb": 2.851}, "structure": {"cell": {"a_Å": 2.851, "b_Å": 2.851, "c_Å": 2.851, "alpha": 109.471, "beta": 109.471, "gamma": 109.471}, "fractional_positions": "Nb 0.0000 0.0000 0.0000"}, "phonons": {"atoms_in_the_supercell": 120, "highest_in_cm⁻¹_with_no_LO–TO_splitting": 211, "zero_point_energy_in_eV_an_atom": 0.027, "entropy_at_298_K_in_J/K_a_mole_of_formula_units": 36.3}}, "relaxed_in_each_other_functional": {"r²SCAN+rVV10": {"volume_changes_by_percent": 0.2}, "optB88-vdW": {"volume_changes_by_percent": 1.1}, "RPBE": {"volume_changes_by_percent": 3.4}}, "doubts": ["Some of these results are doubtful; see the notes after them."], "notes_on_the_results": {"doubts": ["0.6% of its modes are imaginary, down to 26i cm⁻¹, so either this structure would distort or the supercell or its k-mesh is too small. They count as 50 cm⁻¹, which makes its entropy doubtful."]}, "run_times": ["rev-vdW-DF2 relaxation of a crystal (1 atoms): 3 s on 16 vCPUs (AMD EPYC).", "rev-vdW-DF2 single point, with a search for lower electronic states (1 atoms): 6 s on 16 vCPUs (AMD EPYC).", "r²SCAN+rVV10 single point, with a search for lower electronic states (1 atoms): 6 s on 16 vCPUs (AMD EPYC).", "optB88-vdW single point, with a search for lower electronic states (1 atoms): 8 s on 16 vCPUs (AMD EPYC).", "RPBE single point, with a search for lower electronic states (1 atoms): 5 s on 16 vCPUs (AMD EPYC).", "a run of the DFT code that needed more memory: 79 s on 16 vCPUs (AMD EPYC).", "a run of the DFT code that needed more memory: 362 s on 32 vCPUs (AMD EPYC).", "rev-vdW-DF2 forces for phonopy's finite displacements, in the DFT code (120 atoms): 673 s on 60 vCPUs (AMD EPYC).", "r²SCAN+rVV10 relaxation of a crystal (1 atoms): 5 s on 16 vCPUs (AMD EPYC).", "optB88-vdW relaxation of a crystal (1 atoms): 4 s on 16 vCPUs (AMD EPYC).", "RPBE relaxation of a crystal (1 atoms): 5 s on 16 vCPUs (AMD EPYC)."]}